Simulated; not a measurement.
{"material": "Ia-3 Lu₂O₃(100) on Fm-3m SrO(100)", "family": "junctions of semiconductors and insulators", "design": {"substrate": "SrO", "film": "Lu2O3", "fit": 1}, "method": "One abrupt interface between two stoichiometric slabs in vacuum, at 0 K, with the film strained to the substrate. Indices are on the axes of each space group's standard setting. Each crystal was relaxed beforehand in r²SCAN+rVV10 in VASP. The learned potential PET-MAD ranked its faces and endings, and with D3 chose the arrangement, and but for magnetic metals and some other magnets set the film's thinning and inner displacements and each slab's far face, which DFT holds as they are. r²SCAN+rVV10 in our DFT code (PAW, 480 eV, dipole correction) relaxed up to 6 Å on each side of the interface, and the same atoms of each slab alone, for up to three pairs of endings. The values are those of the pair with the highest work of separation less the cost of its two cuts, which is the potential's less what the bare slabs gain in DFT. Band edges are those of the unstrained bulk crystals in HSE06, plus any spin–orbit shift from r²SCAN in VASP, lined up by the atoms' potentials in each slab's middle, and followed to the interface along any field there.", "check_against_measurements": {"summary": "The valence offsets were compared with published measurements on 103 pairs, whatever face was measured, and the conduction offsets on 40, many of them derived from measured gaps. They were 0.91 and 0.93 eV off (root mean square). Half of the valence offsets were within 0.38 eV, but 19 missed by over 1 eV, and the worst by 3.9 eV. Sorted afterwards, those with a face that is said to be made neutral by a partly filled plane, or with a warning of a field, did no better than predicting no change, and those with a gap of over 6 eV were about 1.2 eV off. The work and the dipole are unchecked. About a fifth of the library was added after this comparison: most of its magnets, ordered alloys and semimetals, every crystal of over 24 atoms, and those with Pr, Nd or a noble gas.", "properties": {"valence offset": {"bar": "missed, with a mean error in a change of 0.92 eV, against a bar of 0.35 and 1.76 for predicting no change", "least_change_taken_as_resolved": "0.95 eV"}, "conduction offset": {"bar": "missed, with a mean error in a change of 0.70 eV, against a bar of 0.35 and 1.42 for predicting no change", "least_change_taken_as_resolved": "0.95 eV"}}}, "warnings": ["The 4f electrons of Lu are held in the core, as for a trivalent atom, by pslibrary's PAW files with an added f projector that was set by agreement with VASP.", "Only those faces of Lu₂O₃ that have small cells were tried, so it may have one of lower energy.", "Nothing tests how far the two crystals would react in time, or whether this interface could be grown. Other faces, endings or oxygen contents can give very different values."], "caution": "Some of these results are doubtful; see the notes after them.", "substrate": {"formula": "SrO", "space_group": "Fm-3m", "face": "(100)", "cells_in_the_ending": 1, "outer_planes_before_relaxing": "SrO, SrO at 2.6 Å", "on_the_relaxed_bare_face": "each element's outermost atom lies at a depth of 0.0 Å for Sr and 0.1 Å for O", "hse06_gap_eV": 4.77, "r2scan_rvv10_gap_without_spin_orbit_coupling_eV": 3.75, "spin_orbit_coupling_included": true, "bare_ionisation_energy_eV": 4.81, "bare_electron_affinity_eV": 0.04}, "film": {"formula": "Lu2O3", "space_group": "Ia-3", "face": "(100)", "cells_in_the_ending": 1, "outer_planes_before_relaxing": "O, Lu₂ at 1.2 Å, Lu₂ at 1.6 Å, O₇ at 2.4 Å (the cut goes through a plane of O₈, and leaves it partly filled, with O)", "on_the_relaxed_bare_face": "each element's outermost atom lies at a depth of 0.0 Å for O and 1.2 Å for Lu", "note": "The lattice lengths are the unstrained crystal's, and the bare levels the strained film's.", "hse06_gap_eV": 5.72, "r2scan_rvv10_gap_without_spin_orbit_coupling_eV": 4.64, "spin_orbit_coupling_included": true, "bare_ionisation_energy_eV": 5.86, "bare_electron_affinity_eV": 0.14}, "fit": "1 cell of Lu₂O₃(100) on 8 of SrO(100), with [010] along [001], in 106.0 Å² and 272 atoms; the film is strained by +0.6% and +0.6% in the plane and −0.5% along its normal", "values": {"valence_offset_eV": -0.99, "conduction_offset_eV": -0.05, "work_of_separation_J_per_m2": 1.36, "shortest_distance_across_A": 2.06, "interface_dipole_eV": 0.06, "alignment": "between types I and II, as the two conduction edges are nearly level"}, "standard_errors": {}, "definitions": {"valence_offset_eV": "The film's valence edge less the substrate's.", "conduction_offset_eV": "The film's conduction edge less the substrate's.", "work_of_separation_J_per_m2": "The energy to part the interface into two relaxed slabs, with the film still strained.", "shortest_distance_across_A": "The shortest distance between an atom of the substrate and one of the film.", "interface_dipole_eV": "How far joining raises the film's levels against the substrate's, from where a common vacuum level puts them."}, "search": ["the learned potential PET-MAD, with D3's dispersion, relaxed 32 placings of 2 pairs of endings, and has a work of separation of 1.36 J/m² for this one", "SrO ends, before relaxing and in one cell of its face, in SrO, SrO at 2.6 Å", "Lu₂O₃ ends, before relaxing and in one cell of its face, in O, Lu₂ at 1.2 Å, Lu₂ at 1.6 Å, O₇ at 2.4 Å (the cut goes through a plane of O₈, and leaves it partly filled, with O)"], "other_endings": ["in the same DFT with Lu₂O₃ ending in O₂, Lu₂ at 1.2 Å, Lu₂ at 1.6 Å, O₆ at 2.4 Å (the cut goes through a plane of O₈, and leaves it partly filled, with O₂), which ranks 0.28 J/m² behind: valence offset −0.89 eV, conduction offset +0.05 eV, dipole +2.11 eV and work of separation 1.01 J/m², with a bare ionisation energy of 7.82 eV for Lu₂O₃ and Lu–O nearest across (its joined cell's furthest atom, of O, moved 0.73 Å; less sure, for states deep in a bare slab's gap)"], "bonding": "shortest distance across 2.06 Å (Lu–O, the film's atom first); contacts within 1.17 times their covalent radii and 0.7 Å of both atoms' shortest: Lu–O 3.8 per nm² at 2.06–2.13 Å, O–Sr 6.6 per nm² at 2.28–3.04 Å", "structure": {"cell_A": [[7.282, 7.282, 0.0], [-7.282, 7.282, 0.0], [0.0, 0.0, 53.76]], "symbols": "Sr O Sr O Sr O Sr O Sr O Sr O Sr O Sr O Sr O Sr O Sr O Sr O Sr O Sr O Sr O Sr O Sr O Sr O Sr O Sr O Sr O Sr O Sr O Sr O Sr O Sr O Sr O Sr O Sr O Sr O Sr O Sr O Sr O Sr O Sr O Sr O Sr O Sr O Sr O Sr O Sr O Sr O Sr O Sr O Sr O Sr O Sr O Sr O Sr O Sr O Sr O Sr O Sr O Sr O Sr O Sr O O Lu Lu Lu Lu O O O O O O O O O O O Lu Lu Lu Lu Lu Lu Lu Lu O O O O O O O O O O O O Lu Lu Lu Lu Lu Lu Lu Lu O O O O O O O O O O O O Lu Lu Lu Lu Lu Lu Lu Lu O O O O O O O O O O O O Lu Lu Lu Lu Lu Lu Lu Lu O O O O O O O O O O O O Lu Lu Lu Lu Lu Lu Lu Lu O O O O O O O O O O O O Lu Lu Lu Lu Lu Lu Lu Lu O O O O O O O O O O O O Lu Lu Lu Lu Lu Lu Lu Lu O O O O O O O O O O O Lu Lu Lu Lu O", "substrate_atoms": 112, "positions_from_the_learned_potential_A": [[3.64, 10.92, 7.37], [-1.82, 5.46, 7.44], [-1.82, 5.46, 9.92], [3.64, 10.92, 9.92], [-3.64, 3.64, 12.5], [-1.82, 5.46, 12.5], [-1.82, 5.46, 15.08], [-3.64, 3.64, 15.08], [-3.64, 3.64, 17.65], [-1.82, 5.46, 17.65], [-1.97, 5.46, 20.3], [3.63, 10.9, 20.04], [4.52, 10.02, 24.45], [-1.65, 5.45, 22.76], [-3.64, 7.28, 7.37], [-1.82, 9.1, 7.44], [-1.82, 9.1, 9.92], [-3.64, 7.28, 9.92], [-3.64, 7.28, 12.5], [-1.82, 9.1, 12.5], [-1.82, 9.1, 15.08], [-3.64, 7.28, 15.08], [-3.64, 7.28, 17.65], [-1.82, 9.1, 17.65], [-1.89, 9.03, 20.3], [-3.62, 7.32, 20.01], [-3.52, 6.35, 23.88], [-2.62, 8.58, 23.05], [7.28, 7.28, 7.37], [-5.46, 9.1, 7.44], [1.82, 1.82, 9.92], [7.28, 7.28, 9.92], [0.0, 0.0, 12.5], [-5.46, 9.1, 12.5], [-5.46, 9.1, 15.08], [0.0, 0.0, 15.08], [0.0, 0.0, 17.65], [-5.46, 9.1, 17.65], [-5.42, 9.01, 20.25], [0.01, 0.01, 20.23], [0.03, 0.05, 22.8], [1.5, 2.09, 23.22], [-0.0, 3.64, 7.37], [1.82, 5.46, 7.44], [1.82, 5.46, 9.92], [-0.0, 3.64, 9.92], [0.0, 3.64, 12.5], [1.82, 5.46, 12.5], [1.82, 5.46, 15.08], [0.0, 3.64, 15.08], [0.0, 3.64, 17.65], [1.82, 5.46, 17.65], [1.79, 5.48, 20.21], [0.04, 3.65, 20.19], [-0.18, 3.67, 22.56], [1.82, 5.47, 22.98], [-0.0, 7.28, 7.37], [1.82, 9.1, 7.44], [1.82, 9.1, 9.92], [-0.0, 7.28, 9.92], [0.0, 7.28, 12.5], [1.82, 9.1, 12.5], [1.82, 9.1, 15.08], [0.0, 7.28, 15.08], [0.0, 7.28, 17.65], [1.82, 9.1, 17.65], [1.88, 9.19, 20.27], [0.02, 7.34, 20.32], [-0.21, 7.36, 22.76], [2.41, 9.01, 23.46], [-0.0, 10.92, 7.37], [1.82, 12.74, 7.44], [-5.46, 5.46, 9.92], [-0.0, 10.92, 9.92], [-0.0, 10.92, 12.5], [1.82, 12.74, 12.5], [1.82, 12.74, 15.08], [-0.0, 10.92, 15.08], [-0.0, 10.92, 17.65], [-5.46, 5.46, 17.65], [-5.32, 5.52, 20.26], [0.02, 10.88, 20.3], [0.28, 11.35, 22.77], [-5.45, 5.8, 22.65], [3.64, 3.64, 7.37], [-1.82, 12.74, 7.44], [5.46, 5.46, 9.92], [3.64, 3.64, 9.92], [3.64, 3.64, 12.5], [5.46, 5.46, 12.5], [5.46, 5.46, 15.08], [3.64, 3.64, 15.08], [3.64, 3.64, 17.65], [-1.82, 12.74, 17.65], [-1.77, 12.71, 20.21], [3.6, 3.61, 20.3], [-3.67, 10.82, 22.77], [-1.8, 12.64, 22.67], [3.64, 7.28, 7.37], [5.46, 9.1, 7.44], [-1.82, 1.82, 9.92], [3.64, 7.28, 9.92], [3.64, 7.28, 12.5], [5.46, 9.1, 12.5], [5.46, 9.1, 15.08], [3.64, 7.28, 15.08], [3.64, 7.28, 17.65], [-1.82, 1.82, 17.65], [5.42, 9.13, 20.19], [3.6, 7.26, 20.25], [3.82, 7.21, 22.71], [5.58, 8.97, 22.6], [-0.7, 13.31, 46.39], [4.58, 9.54, 45.18], [0.94, 13.4, 45.18], [-2.24, 5.93, 44.84], [5.14, 5.64, 44.94], [-4.37, 5.48, 44.46], [-2.26, 10.93, 44.19], [5.22, 7.92, 44.24], [-0.28, 6.03, 44.23], [2.88, 9.46, 44.14], [-6.04, 7.8, 44.1], [1.43, 3.33, 43.99], [3.32, 5.9, 43.75], [-2.44, 7.56, 43.65], [-0.42, 12.96, 43.62], [-2.1, 3.9, 44.09], [-0.43, 0.48, 42.75], [3.14, 3.88, 43.02], [-0.51, 7.47, 42.7], [3.1, 11.25, 42.8], [-0.05, 4.2, 42.98], [-0.85, 11.09, 42.65], [-4.39, 7.47, 42.79], [3.38, 7.73, 42.79], [-4.01, 9.26, 41.73], [1.49, 7.54, 41.76], [-0.61, 2.42, 41.76], [1.19, 11.34, 41.81], [-0.8, 5.88, 41.42], [-3.82, 5.72, 41.49], [5.07, 7.33, 41.43], [-2.38, 11.6, 41.37], [3.38, 9.64, 41.33], [1.55, 4.27, 41.35], [-6.11, 7.44, 41.27], [-0.7, 9.28, 41.42], [1.35, 9.44, 40.55], [1.35, 2.25, 40.56], [-2.56, 9.7, 40.2], [1.58, 12.87, 40.21], [5.21, 9.24, 40.22], [1.11, 6.02, 40.21], [4.97, 5.84, 39.86], [-2.31, 5.81, 39.88], [2.93, 5.67, 39.09], [-2.47, 3.77, 39.09], [-2.14, 7.88, 39.09], [-0.25, 13.26, 39.09], [-0.16, 2.1, 38.97], [-4.45, 9.55, 38.96], [1.26, 7.96, 38.96], [1.41, 10.97, 38.96], [-4.2, 5.98, 38.63], [4.83, 7.73, 38.63], [-0.4, 5.67, 38.63], [-2.15, 11.19, 38.63], [-0.48, 7.64, 37.64], [3.16, 11.29, 37.64], [6.8, 7.65, 37.64], [3.16, 4.0, 37.64], [-0.25, 11.53, 37.64], [-0.72, 3.76, 37.64], [2.92, 7.4, 37.64], [-3.89, 7.89, 37.64], [3.24, 9.31, 36.65], [-5.79, 7.55, 36.65], [-0.56, 9.62, 36.66], [1.19, 4.09, 36.65], [-0.81, 13.19, 36.32], [3.48, 5.74, 36.32], [-2.23, 7.33, 36.32], [-2.37, 4.32, 36.32], [-3.89, 9.62, 36.19], [1.5, 11.52, 36.19], [1.18, 7.41, 36.19], [-0.71, 2.03, 36.19], [1.34, 2.18, 35.43], [1.34, 9.47, 35.44], [4.74, 9.7, 35.1], [1.58, 5.59, 35.09], [-2.06, 9.23, 35.1], [1.1, 13.34, 35.09], [-2.3, 5.82, 34.76], [4.98, 5.82, 34.75], [-4.35, 5.67, 34.0], [-2.47, 11.05, 33.99], [5.14, 7.88, 33.99], [-0.25, 5.98, 34.0], [-0.16, 9.38, 33.87], [2.83, 9.55, 33.87], [-6.02, 7.96, 33.87], [1.41, 3.69, 33.87], [3.08, 5.98, 33.53], [-2.45, 7.73, 33.53], [-0.4, 12.95, 33.54], [-2.15, 3.91, 33.53], [6.8, 7.64, 32.55], [3.16, 4.0, 32.55], [-0.48, 7.65, 32.55], [3.16, 11.29, 32.55], [-0.25, 4.25, 32.55], [-0.72, 11.04, 32.55], [-4.36, 7.4, 32.55], [3.39, 7.89, 32.55], [-4.04, 9.31, 31.56], [1.49, 7.55, 31.56], [-0.56, 2.34, 31.56], [1.19, 11.38, 31.56], [-0.81, 5.91, 31.23], [-3.8, 5.74, 31.23], [5.05, 7.33, 31.23], [-2.37, 11.6, 31.23], [3.39, 9.62, 31.1], [1.5, 4.24, 31.1], [-6.11, 7.41, 31.1], [-0.71, 9.31, 31.1], [1.33, 9.45, 30.33], [1.34, 2.21, 30.32], [-2.53, 9.71, 29.99], [1.56, 12.87, 30.0], [5.21, 9.26, 30.0], [1.1, 6.06, 29.99], [5.02, 5.85, 29.65], [-2.31, 5.77, 29.68], [2.97, 5.69, 28.92], [-2.5, 3.75, 28.84], [-2.17, 7.83, 28.94], [-0.22, 13.3, 28.69], [-0.15, 2.15, 28.72], [-4.43, 9.58, 28.69], [1.22, 7.95, 28.75], [1.42, 10.96, 28.79], [-4.24, 5.98, 28.47], [4.87, 7.76, 28.43], [-0.4, 5.6, 28.43], [-2.12, 11.24, 28.41], [-0.56, 7.56, 27.44], [3.14, 11.35, 27.29], [-0.44, 0.55, 27.43], [3.24, 4.09, 27.43], [-0.11, 11.43, 27.47], [-0.88, 3.83, 27.26], [2.96, 7.5, 27.49], [-3.92, 7.8, 27.51], [3.17, 9.34, 26.48], [-5.76, 7.71, 26.43], [-0.56, 9.56, 26.64], [1.11, 4.1, 26.29], [3.51, 5.89, 26.13], [-2.39, 7.47, 26.08], [-2.48, 4.52, 26.05], [-3.84, 10.17, 25.61], [1.39, 11.5, 25.94], [1.01, 7.32, 25.92], [-0.74, 2.01, 25.86], [1.38, 2.18, 25.29], [1.32, 9.41, 25.26], [1.78, 5.64, 25.07], [-2.04, 9.21, 25.0], [-0.28, 9.46, 23.92]], "relaxed_positions_A": [[3.64, 10.92, 7.37], [-1.82, 5.46, 7.44], [-1.82, 5.46, 9.92], [3.64, 10.92, 9.92], [-3.64, 3.64, 12.5], [-1.82, 5.46, 12.5], [-1.82, 5.46, 15.08], [-3.64, 3.64, 15.08], [-3.64, 3.64, 17.65], [-1.82, 5.46, 17.65], [-1.96, 5.48, 20.3], [3.64, 10.91, 20.05], [4.51, 9.91, 24.53], [-1.59, 5.51, 22.75], [-3.64, 7.28, 7.37], [-1.82, 9.1, 7.44], [-1.82, 9.1, 9.92], [-3.64, 7.28, 9.92], [-3.64, 7.28, 12.5], [-1.82, 9.1, 12.5], [-1.82, 9.1, 15.08], [-3.64, 7.28, 15.08], [-3.64, 7.28, 17.65], [-1.82, 9.1, 17.65], [-1.88, 9.04, 20.28], [-3.62, 7.33, 20.01], [-3.48, 6.33, 23.89], [-2.65, 8.59, 23.11], [7.28, 7.28, 7.37], [-5.46, 9.1, 7.44], [1.82, 1.82, 9.92], [7.28, 7.28, 9.92], [0.0, 0.0, 12.5], [-5.46, 9.1, 12.5], [-5.46, 9.1, 15.08], [0.0, 0.0, 15.08], [0.0, 0.0, 17.65], [-5.46, 9.1, 17.65], [-5.43, 9.01, 20.21], [0.01, 0.01, 20.25], [0.07, 0.07, 22.8], [1.49, 2.12, 23.29], [-0.0, 3.64, 7.37], [1.82, 5.46, 7.44], [1.82, 5.46, 9.92], [-0.0, 3.64, 9.92], [0.0, 3.64, 12.5], [1.82, 5.46, 12.5], [1.82, 5.46, 15.08], [0.0, 3.64, 15.08], [0.0, 3.64, 17.65], [1.82, 5.46, 17.65], [1.78, 5.48, 20.2], [0.04, 3.64, 20.21], [-0.2, 3.67, 22.59], [1.82, 5.46, 22.98], [-0.0, 7.28, 7.37], [1.82, 9.1, 7.44], [1.82, 9.1, 9.92], [-0.0, 7.28, 9.92], [0.0, 7.28, 12.5], [1.82, 9.1, 12.5], [1.82, 9.1, 15.08], [0.0, 7.28, 15.08], [0.0, 7.28, 17.65], [1.82, 9.1, 17.65], [1.89, 9.19, 20.23], [0.03, 7.35, 20.32], [-0.16, 7.4, 22.77], [2.4, 8.89, 23.57], [-0.0, 10.92, 7.37], [1.82, 12.74, 7.44], [-5.46, 5.46, 9.92], [-0.0, 10.92, 9.92], [0.0, 10.92, 12.5], [1.82, 12.74, 12.5], [1.82, 12.74, 15.08], [0.0, 10.92, 15.08], [0.0, 10.92, 17.65], [-5.46, 5.46, 17.65], [-5.32, 5.51, 20.26], [0.02, 10.87, 20.31], [0.26, 11.35, 22.78], [-5.44, 5.79, 22.65], [3.64, 3.64, 7.37], [-1.82, 12.74, 7.44], [5.46, 5.46, 9.92], [3.64, 3.64, 9.92], [3.64, 3.64, 12.5], [5.46, 5.46, 12.5], [5.46, 5.46, 15.08], [3.64, 3.64, 15.08], [3.64, 3.64, 17.65], [-1.82, 12.74, 17.65], [-1.76, 12.72, 20.2], [3.6, 3.61, 20.3], [-3.68, 10.81, 22.74], [-1.81, 12.62, 22.67], [3.64, 7.28, 7.37], [5.46, 9.1, 7.44], [-1.82, 1.82, 9.92], [3.64, 7.28, 9.92], [3.64, 7.28, 12.5], [5.46, 9.1, 12.5], [5.46, 9.1, 15.08], [3.64, 7.28, 15.08], [3.64, 7.28, 17.65], [-1.82, 1.82, 17.65], [5.42, 9.13, 20.2], [3.6, 7.25, 20.24], [3.82, 7.18, 22.69], [5.58, 8.95, 22.62], [-0.72, 13.33, 46.34], [4.56, 9.55, 45.14], [0.92, 13.42, 45.13], [-2.27, 5.94, 44.8], [5.11, 5.65, 44.89], [-4.39, 5.5, 44.42], [-2.28, 10.94, 44.14], [5.19, 7.93, 44.2], [-0.3, 6.04, 44.18], [2.86, 9.48, 44.1], [-6.06, 7.82, 44.06], [1.41, 3.35, 43.95], [3.3, 5.91, 43.71], [-2.47, 7.57, 43.61], [-0.45, 12.97, 43.57], [-2.12, 3.91, 44.05], [-0.46, 0.49, 42.71], [3.12, 3.9, 42.98], [-0.53, 7.48, 42.66], [3.08, 11.26, 42.76], [-0.08, 4.21, 42.94], [-0.87, 11.1, 42.6], [-4.42, 7.48, 42.75], [3.36, 7.74, 42.74], [-4.03, 9.27, 41.68], [1.47, 7.55, 41.71], [-0.63, 2.43, 41.72], [1.17, 11.36, 41.76], [-0.82, 5.9, 41.37], [-3.84, 5.73, 41.45], [5.05, 7.35, 41.39], [-2.4, 11.61, 41.33], [3.36, 9.65, 41.28], [1.53, 4.28, 41.3], [-6.13, 7.45, 41.23], [-0.73, 9.29, 41.38], [1.33, 9.46, 40.5], [1.33, 2.26, 40.52], [-2.58, 9.71, 40.16], [1.56, 12.89, 40.17], [5.19, 9.25, 40.17], [1.09, 6.03, 40.16], [4.95, 5.85, 39.82], [-2.33, 5.82, 39.83], [2.91, 5.68, 39.04], [-2.49, 3.78, 39.04], [-2.16, 7.89, 39.04], [-0.27, 13.28, 39.04], [-0.18, 2.11, 38.92], [-4.47, 9.56, 38.92], [1.24, 7.97, 38.91], [1.39, 10.98, 38.92], [-4.22, 5.99, 38.58], [4.81, 7.75, 38.58], [-0.42, 5.68, 38.58], [-2.17, 11.21, 38.58], [-0.5, 7.66, 37.59], [3.14, 11.3, 37.59], [6.78, 7.66, 37.6], [3.14, 4.02, 37.6], [-0.27, 11.54, 37.59], [-0.74, 3.77, 37.6], [2.9, 7.41, 37.59], [-3.91, 7.9, 37.6], [3.22, 9.32, 36.61], [-5.81, 7.57, 36.61], [-0.58, 9.64, 36.61], [1.17, 4.11, 36.61], [-0.83, 13.21, 36.27], [3.46, 5.75, 36.27], [-2.25, 7.34, 36.27], [-2.4, 4.33, 36.27], [-3.91, 9.64, 36.15], [1.48, 11.54, 36.15], [1.15, 7.42, 36.15], [-0.74, 2.04, 36.15], [1.32, 2.2, 35.39], [1.32, 9.48, 35.39], [4.71, 9.72, 35.05], [1.56, 5.6, 35.05], [-2.08, 9.24, 35.05], [1.07, 13.36, 35.05], [-2.32, 5.84, 34.71], [4.96, 5.84, 34.71], [-4.38, 5.68, 33.95], [-2.49, 11.06, 33.95], [5.12, 7.89, 33.95], [-0.27, 5.99, 33.95], [-0.18, 9.39, 33.83], [2.81, 9.56, 33.83], [-6.04, 7.97, 33.82], [1.39, 3.7, 33.82], [3.06, 5.99, 33.49], [-2.48, 7.75, 33.49], [-0.42, 12.96, 33.49], [-2.17, 3.93, 33.49], [6.78, 7.66, 32.5], [3.14, 4.02, 32.5], [-0.5, 7.66, 32.5], [3.14, 11.3, 32.5], [-0.27, 4.26, 32.5], [-0.74, 11.05, 32.5], [-4.38, 7.41, 32.5], [3.37, 7.9, 32.5], [-4.07, 9.32, 31.52], [1.47, 7.57, 31.52], [-0.58, 2.35, 31.52], [1.17, 11.39, 31.52], [-0.83, 5.92, 31.18], [-3.82, 5.75, 31.18], [5.03, 7.34, 31.18], [-2.4, 11.61, 31.18], [3.37, 9.64, 31.06], [1.48, 4.25, 31.06], [-6.13, 7.42, 31.06], [-0.74, 9.32, 31.06], [1.32, 9.46, 30.31], [1.32, 2.22, 30.3], [-2.56, 9.72, 29.96], [1.57, 12.88, 29.95], [5.19, 9.26, 29.96], [1.06, 6.07, 29.96], [5.0, 5.85, 29.61], [-2.33, 5.79, 29.62], [2.94, 5.7, 28.91], [-2.51, 3.77, 28.82], [-2.2, 7.85, 28.92], [-0.25, 13.29, 28.69], [-0.18, 2.16, 28.72], [-4.46, 9.6, 28.73], [1.21, 7.95, 28.76], [1.42, 10.98, 28.79], [-4.24, 6.01, 28.44], [4.85, 7.75, 28.42], [-0.42, 5.61, 28.42], [-2.16, 11.25, 28.4], [-0.57, 7.58, 27.46], [3.12, 11.36, 27.3], [-0.44, 0.55, 27.46], [3.19, 4.07, 27.46], [-0.12, 11.42, 27.48], [-0.89, 3.82, 27.27], [2.93, 7.47, 27.48], [-3.91, 7.87, 27.46], [3.12, 9.34, 26.55], [-5.8, 7.69, 26.49], [-0.56, 9.55, 26.67], [1.12, 4.09, 26.3], [3.47, 5.83, 26.12], [-2.32, 7.43, 26.09], [-2.49, 4.45, 26.06], [-3.86, 9.88, 25.89], [1.38, 11.5, 25.98], [1.02, 7.33, 25.99], [-0.74, 2.0, 25.91], [1.36, 2.16, 25.35], [1.3, 9.4, 25.32], [1.73, 5.66, 25.08], [-2.04, 9.18, 25.04], [-0.28, 9.49, 23.97]], "largest_force_eV_per_A": 0.021}, "notes_on_the_results": {"known_limit": "Where our DFT code holds a lanthanide's 4f shell in the core, it uses pslibrary's PAW files with an added f projector. That projector was set by agreement with VASP, so a repeat in VASP isn't wholly independent. Our DFT code often warns that a k-mesh, which is shifted off Γ, lacks the crystal's symmetry. For 107 bulk crystals with that warning, the HSE06 gaps were within 0.1 eV of VASP's. Its effect on the slabs is untested. ", "warnings": ["Alone, the slab of Lu₂O₃ has states deep in its gap, as a face that isn't fully reconstructed does. Its bare levels, the dipole and the work may therefore be far from a real surface's, and so may the line-up where the crystals hardly bond.", "The joined cell has rearranged, moving an atom of Sr in SrO by 2.2 Å, and another search could end elsewhere.", "The crystals have begun to react or mix, and the values include that. These atoms have lost at least half of their shortest bonds to their own crystal, and are bonded to the other: 1 Sr of SrO (from O to O)."]}, "run_times": ["structure search with the learned potential PET-MAD and D3 (272 atoms): 1,187 s on 16 vCPUs (AMD EPYC).", "r²SCAN+rVV10 potentials and edges of a bulk crystal in our DFT code (2 atoms): 6 s on 16 vCPUs (Intel Xeon).", "HSE06 band edges of a bulk crystal in our DFT code (2 atoms): 6 s on 16 vCPUs (Intel Xeon).", "r²SCAN+rVV10 potentials and edges of a bulk crystal in our DFT code (40 atoms): 13 s on 16 vCPUs (AMD EPYC).", "HSE06 band edges of a bulk crystal in our DFT code (40 atoms): 102 s on 60 vCPUs (AMD EPYC).", "r²SCAN+rVV10 relaxation of a slab in our DFT code, 5 runs (160 to 272 atoms): 545 to 6,419 s each on 16 vCPUs (AMD EPYC).", "r²SCAN+rVV10 single point of a slab in our DFT code, 4 runs (160 to 272 atoms): 229 to 1,450 s each on 16 vCPUs (AMD EPYC, Intel Xeon).", "r²SCAN+rVV10 relaxation of a slab in our DFT code (112 atoms): 46 s on 16 vCPUs (AMD EPYC).", "r²SCAN+rVV10 single point of a slab in our DFT code (112 atoms): 20 s on 16 vCPUs (AMD EPYC)."]}